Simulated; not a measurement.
{"formula": "VTc2Se4", "space_group": "P1", "property": "orbital make-up of the electronic states", "method": {"name": "r²SCAN, with Löwdin's projections of the states", "program": "our DFT code", "known_error": "In our tests on 61 crystals, our DFT code and VASP agreed within 0.05 eV on a centre and 1 point on a share nine times in ten, but another choice of orbitals often changes a share by 10 to 60% of itself, and typically moves a centre by 0.1 eV, or by 0.3 for an early metal's d and 0.7 for a metal's p."}, "notes": ["Our DFT code projects the states on free atoms' orbitals, made orthogonal by Löwdin's method, and our own script averages over energy, so counts and shares are approximate.", "A shell's centre is the mean energy of the middle 80% of its filled states, over all its element's atoms, and its marks are the means around their 10% and 90% points. Its count includes its share of the bonds, so a formally empty shell has one too.", "Energies are from the Fermi level, and states are counted down to −12 eV, or −17 for V 3d and Se 4p. A shell may have gaps between its marks, so its centre is a mean and needn't be a level. Weight in a distant band can pull a mark far out, and the centre too.", "Densities of states are of both spins, and are converged to about 5%, except beside narrow peaks and in dips. Those at the Fermi level are averaged over about 0.1 eV, so beside a steep edge they take in its tail.", "The rest of the states lies in shells that aren't named, such as most elements' outer s, or in no orbital, as between the atoms. Most metals' empty p shells aren't projected on, so their neighbours' counts and shares take in part of that weight.", "These states are calculated without spin–orbit coupling, which would split Se 4p."], "caution": "The crystal's structure or ground state is in some doubt; see the notes after the results.", "values": {"filled_shells": {"V 3d": {"electrons_per_atom": 3.9, "centre_eV": -2.25, "lower_mark_eV": -5.5, "upper_mark_eV": -0.6}, "Tc 4d": {"electrons_per_atom": 5.9, "centre_eV": -3.0, "lower_mark_eV": -5.4, "upper_mark_eV": -1.0}, "Se 4p": {"electrons_per_atom": 4.4, "centre_eV": -3.47, "lower_mark_eV": -5.6, "upper_mark_eV": -1.2}}, "states_at_the_fermi_level_per_eV_per_atom": 0.081, "mean_states_per_eV_per_atom_in_ranges_from_the_fermi_level": {"−1.5 to 0 eV": 0.59, "−0.3 to 0 eV": 0.073, "0 to 0.3 eV": 0.48, "0 to 1.5 eV": 0.45}, "shares_at_the_fermi_level_percent": {"V 3d": 58, "Se 4p": 22, "Tc 4d": 17, "the rest": 3}, "states_at_the_fermi_level_per_eV_per_atom_of_its_element": {"V 3d": 0.33, "Tc 4d": 0.047, "Se 4p": 0.031}}, "structure": {"cell": {"a": 6.631, "b": 6.671, "c": 6.709, "alpha": 93.55, "beta": 93.61, "gamma": 93.39}, "sites": [["V", "1a", 0, 0, 0], ["V", "1a", 0.1412, 0.1829, 0.6761], ["Tc", "1a", 0.0416, 0.3496, 0.2065], ["Tc", "1a", 0.1796, 0.5235, 0.8987], ["Tc", "1a", 0.3429, 0.2087, 0.0289], ["Tc", "1a", 0.8389, 0.3044, 0.8582], ["Se", "1a", 0.2029, 0.0349, 0.3202], ["Se", "1a", 0.3093, 0.8857, 0.8132], ["Se", "1a", 0.3755, 0.5418, 0.2268], ["Se", "1a", 0.4674, 0.3758, 0.7201], ["Se", "1a", 0.7144, 0.1344, 0.1673], ["Se", "1a", 0.8212, 0.9704, 0.6669], ["Se", "1a", 0.8662, 0.6348, 0.0647], ["Se", "1a", 0.9681, 0.4889, 0.5696]], "relaxed_in": "r²SCAN", "starting_structure": "a guess, made by putting other elements into another crystal's structure, and relaxing or resizing it with learned potentials"}, "ground_state": {"method": "r²SCAN", "program": "our DFT code", "energy_above_hull_meV_per_atom": 0, "magnetic_order": "none"}, "notes_on_the_results": {"notes": ["Within 1.5 eV of the Fermi level the density of states, per eV and atom and averaged over about 0.1 eV, is highest (1.18) at the upper end of that range. Unaveraged, it is under 0.002, as in a gap or a very light band, from about +0.28 to +0.82 eV.", "The remaining notes are on the crystal's structure and ground state.", "The ground state's bands, in r²SCAN, touch or overlap only slightly, and that functional can close a real gap."]}, "run_times": {"this_property": ["Our DFT code, r²SCAN single point with density of states (14 atoms, 6×6×6 k-mesh, 10×10×10 k-mesh for the density of states): 6.1 min on 16 vCPUs (Intel Xeon)."]}}